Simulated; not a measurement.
{"formula": "NaAc4AuO8", "space_group": "Cmmm", "property": "effective masses", "method": {"name": "r²SCAN without spin–orbit coupling or phonons, as the bare bands' conductivity masses, averaged over each edge's carriers at 300 K", "program": "The DFT code and BoltzTraP2 26.3.1"}, "notes": ["A carrier's mass is the harmonic mean over directions.", "The distance to the next band is the least at one k-point, among the states within 0.1 eV of the edge.", "Spin–orbit coupling on its heavy atoms can change the masses markedly.", "Values are capped at 50 mₑ. A heavier mass is only rough, and the interpolation's noise can make it far too light.", "Coordinates of k are in the reciprocal axes of the conventional cell.", "The remaining notes are on the crystal's structure and ground state.", "In our tests on compounds of Rh, Ir, Pd, Pt or Au with oxygen or a halogen, the gap in r²SCAN was typically 30 to 50% narrower than HSE06's, which may itself be too wide."], "caution": "Some of these results are doubtful; see the notes after them.", "values": {"electron_mass_mₑ": 0.85, "electron_masses_by_direction_mₑ": {"along a": 0.56, "along c": 0.57, "along b": "over 50"}, "electron_density_of_states_mass_mₑ": 2.3, "effective_density_of_conduction_states_at_300_K_per_cm3": 9e+19, "conduction_bottom_at": "zone-boundary point k = (0.5, 0.5, 0.5)", "distance_to_the_next_conduction_band_eV": 2.69, "hole_mass_mₑ": 6.4, "hole_masses_by_direction_mₑ": {"along a": 4.0, "along c": 5.3, "along b": 35}, "hole_density_of_states_mass_mₑ": 10, "effective_density_of_valence_states_at_300_K_per_cm3": 8.1e+20, "valence_top_at": "near k = (0.51, 0.15, 0.5)", "distance_to_the_next_valence_band_eV": 0.04}, "structure": {"cell": {"a": 5.998, "b": 12.905, "c": 6}, "sites": [["Na", "2a", 0, 0, 0], ["Au", "2c", 0.5, 0, 0.5], ["Ac", "4i", 0, 0.3517, 0], ["Ac", "4j", 0, 0.1495, 0.5], ["O", "8m", 0.25, 0.25, 0.2481], ["O", "8o", 0.2625, 0, 0.2632]], "relaxed_in": "r²SCAN", "starting_structure": "a guess, made by putting other elements into another crystal's structure, and relaxing or resizing it with learned potentials"}, "ground_state": {"method": "r²SCAN", "program": "dft", "energy_above_hull_meV_per_atom": 0, "magnetic_order": "none"}, "notes_on_the_results": {"notes": ["The conduction band comes within 0.02 eV of its bottom at a point near k = (0.51, 0.15, 0.5) too.", "Electrons, whose edge lies at the zone-boundary point k = (0.5, 0.5, 0.5): 0.56 mₑ along a, 0.57 along c and 330 along b, with a harmonic mean of 0.85. Their band comes within 0.02 eV of that edge at a point near k = (0.51, 0.15, 0.5), where the gap counts as direct. Their density-of-states mass, with all bands and valleys, is 2.35 mₑ. At the edge's own wavevector, the next band lies 2.88 eV higher. Among the states within 0.1 eV of the edge, that vertical distance falls to about 2.69 eV."], "on_the_method": {"known_error": "We have no test on bands as narrow as its holes', whose masses depend strongly on the functional, and whose real carriers often hop as small polarons."}}, "run_times": {"this_property": ["r²SCAN single point with band energies, 2 runs (14 atoms, 36 k-points): 17 s (bands at 60 k-points) and 17 s (bands at 1 k-point) on 4 vCPUs.", "r²SCAN single point with band energies, 4 runs (14 atoms, 36 k-points): from 28 s (bands at 267 k-points) to 48 s (bands at 320 k-points) on 16 vCPUs (Intel Xeon), summing to 2.3 min.", "BoltzTraP2, band interpolation and Boltzmann transport (14 atoms, 7 bands, 548 irreducible k-points): 6 s on 4 vCPUs (AMD EPYC).", "Together these used 39 vCPU-minutes."]}}